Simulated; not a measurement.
{"series": "Pairs of La on a site of Zr with a defect on a site of O in zircon-type ZrSiO4, at the charge 0", "what_changes": "the partner", "about": "These values are gathered from the members' own records, and the series may have further members that aren't given here. A pair of members is compared in the methods that have both. The methods disagree on it if two put it in opposite orders, each by more than any stated margin, and it's otherwise too close to tell if one is within that margin. Signs are counted likewise. A percentage is null where the mean size is within the margin. Agreement between methods doesn't show that they're right.", "quantities": [{"quantity": "the relaxation volume, in Å³", "methods_and_checks": ["Plane-wave PAW DFT, from supercells' stresses, with each method on its own lattice. Against measurements, and as a share of their mean size, HSE06 missed the volumes of 12 dopants in Si, Ge, GaAs and diamond by 20% on average, the pressure shifts of 16 levels in Si, Ge, GaAs and InP by 19%, and the traceless dipoles of 6 defects in Si and diamond by 26%, with every clear sign right. Most of those levels' shifts are largely the band's own. No other host was checked, and so no oxide or nitride."], "members": [{"member": "F on a site of O", "HSE06": 17.1, "DD-r²SCAN": 16.9, "r²SCAN": 17.0, "HSEsol": 16.4}, {"member": "N on a site of O", "HSE06": 20.0, "DD-r²SCAN": 19.9, "r²SCAN": 19.7}], "agreement": {"margin": 0.7, "all methods": {"on_each_member's_sign": {"agree": 2, "disagree": 0}, "on_each_pair's_order": {"agree": 1, "disagree": 0}}, "DD-r²SCAN against HSE06": {"on_each_member's_sign": {"agree": 2, "disagree": 0}, "on_each_pair's_order": {"agree": 1, "disagree": 0}, "mean_difference": -0.15, "mean_absolute_difference_as_percent_of_the_mean_size": 0.8, "mean_absolute_difference_in_changes_between_members_as_percent_of_their_mean_size": 3.4}, "r²SCAN against HSE06": {"on_each_member's_sign": {"agree": 2, "disagree": 0}, "on_each_pair's_order": {"agree": 1, "disagree": 0}, "mean_difference": -0.2, "mean_absolute_difference_as_percent_of_the_mean_size": 1.1, "mean_absolute_difference_in_changes_between_members_as_percent_of_their_mean_size": 6.9}}}]}